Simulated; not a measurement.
{"formula": "SnCO3", "space_group": "Pnma", "property": "effective masses", "method": {"name": "r²SCAN+rVV10 without spin–orbit coupling or phonons, as the bare bands' conductivity masses, averaged over each edge's carriers at 300 K", "program": "The DFT code and BoltzTraP2 26.3.1", "known_error": "In our tests against HSE06 with spin–orbit coupling, r²SCAN's mean masses were 8% off for the electrons of 12 semiconductors and 13% off for the holes of nine, which were mostly too light."}, "notes": ["A carrier's mass is the harmonic mean over directions.", "The distance to the next band is the least at one k-point, among the states within 0.1 eV of the edge.", "Spin–orbit coupling on its heavy atoms can change the masses markedly.", "Coordinates of k are in the reciprocal axes of the conventional cell.", "The remaining notes are on the crystal's structure and ground state.", "The gap in r²SCAN+rVV10 is typically 20 to 30% too narrow, by our tests."], "caution": "The crystal's structure or ground state is in some doubt; see the notes after the results.", "structure": {"cell": {"a": 5.903, "b": 5.136, "c": 9.011}, "sites": [["Sn", "4c", 0.2492, 0.25, 0.0744], ["C", "4c", 0.3915, 0.25, 0.6705], ["O", "4c", 0.3975, 0.25, 0.5255], ["O", "8d", 0.116, 0.5322, 0.2392]], "relaxed_in": "r²SCAN+rVV10", "starting_structure": "a guess, made by putting other elements into another crystal's structure, and relaxing or resizing it with learned potentials"}, "values": {"electron_mass_mₑ": 1.6, "electron_masses_by_direction_mₑ": {"along b": 0.9, "along a": 2.3, "along c": 2.6}, "electron_density_of_states_mass_mₑ": 2.1, "effective_density_of_conduction_states_at_300_K_per_cm3": 7.7e+19, "conduction_bottom_at": "Γ", "distance_to_the_next_conduction_band_eV": 0.33, "hole_mass_mₑ": 1.7, "hole_masses_by_direction_mₑ": {"along b": 1.4, "along a": 1.8, "along c": 1.9}, "hole_density_of_states_mass_mₑ": 4.3, "effective_density_of_valence_states_at_300_K_per_cm3": 2.3e+20, "valence_top_at": "near k = (0.5, 0.33, 0)", "distance_to_the_next_valence_band_eV": 0.0}, "ground_state": {"method": "r²SCAN+rVV10", "program": "dft", "energy_above_hull_meV_per_atom": 174, "magnetic_order": "none"}, "notes_on_the_results": {"notes": ["Two bands meet at the valence top, to within 5 meV.", "The remaining notes are on the crystal's structure and ground state.", "Learned potentials relaxed some other structures of this formula and put them higher, and DFT didn't calculate them, so one may still be lower."]}, "run_times": {"this_property": ["r²SCAN+rVV10 single point with band energies, 6 runs (20 atoms, 36 k-points): from 7 s (bands at 42 k-points) to 21 s (bands at 320 k-points) on 16 vCPUs (AMD EPYC), summing to 91 s.", "r²SCAN+rVV10 single point with band energies (20 atoms, 36 k-points, bands at 1 k-point): 9 s on 4 vCPUs (AMD EPYC).", "BoltzTraP2, band interpolation and Boltzmann transport (20 atoms, 6 bands, 753 irreducible k-points): 16 s on 4 vCPUs (AMD EPYC).", "Together these used 26 vCPU-minutes."]}}